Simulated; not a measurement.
{"series": "Thermal ALD from Ti(N(CH3)2)2Cl2 and AlCl3 and then H2", "what_changes": "the film or its face", "about": "These values are gathered from the members' own records, and the series may have further members that aren't given here. A pair of members is compared in the methods that have both. The methods disagree on it if two put it in opposite orders, each by more than any stated margin, and it's otherwise too close to tell if one is within that margin. Signs are counted likewise. A percentage is null where the mean size is within the margin. Agreement between methods doesn't show that they're right.", "quantities": [{"quantity": "the lowest temperature at which the precursor by itself goes on depositing its metal, or a carbide, nitride, oxide or phosphide of it, in K", "methods_and_checks": ["Our own mean-field simulations of thermal ALD on one face of the film, every 25 °C from 50 to 650 °C, with rate constants from plane-wave DFT: rev-vdW-DF2's structures and vibrations, and each functional's single points. Doses are 10 Pa of the precursor for 2 s and 100 Pa of each co-reactant for 10 s. optB88-vdW is close kin to rev-vdW-DF2, and RPBE has no dispersion, which can give a molecule a false barrier to landing. The model has only the film's own surface and buries free carbon only where a quantity says so, so it can miss the decomposition that ends a real window. It assumes that by-products never return, so that an uphill cycle can run, that a dose of Si or B limits itself, and that just one layer of a compound film can react in a cycle, and mixes freely. It also assumes that H and a co-reactant's own species don't crowd the precursor's, though in DFT's layers they do. Many windows rest on that, so a note gives rev-vdW-DF2's value with shared crowding where it differs. Each cycle has its own list of steps, whose choice can change a carbon-bearing precursor's growth hundreds of times, and decide whether there is any. A full layer can jam, since a step's products need their whole size in it, which can give a false lack of growth. Growth can be very sensitive to those sizes: making one residue 7% smaller cut one cycle's a hundredfold, and giving fragments that differ only in H their own sizes, in place of one, moved some onsets by over 200 K, in several functionals alike. Growth counts as the film's where it's near its composition, the precursor doesn't go on depositing with its residues, and no one foreign solid stays favoured, with over one atom a nm² of its foreign elements on the face, through all the doses (in unlimited growth, the precursor's) of the last cycle, or of most of the last ones where they swing. One usually is after some dose, so a real film may be impure. Growth doesn't count as self-limited where a longer dose of the precursor, or of a co-reactant with Al or Zn, was found to raise the deposit steeply, to several layers. All four functionals put every checked deposition from a halide, a carbonyl or RuO4 too far uphill, by about half of its enthalpy's mean size, so a lack of growth, or etching, may be false even where they agree. This model missed our pass mark against published processes (70% of each outcome right, and temperatures within 50 K, better than guessing their median and 75% in order). So did an earlier version, whose cases guided its changes. It ran at its own doses, on flat faces, and is fitted to no case, but wasn't built blind to any. Growth counted, self-limited or not, at any temperature that the paper tried, unless one foreign solid stayed favoured. The figures are rev-vdW-DF2's. Its new cases are too few for a pass. Of 6 processes that grew the metal, it grew it in 3, but all of those are just old cases with one more dose. In 6 that grew an oxide or a nitride, it grew no metal, but nothing else either. For 7 precursors, its temperatures of decomposition were a mean 219 K from the published ones (42% of the absolute temperature; +162 K with its sign), or 120 K (23%; +40 K) if their carbon can become graphite, against 85 K for guessing their median. Many of the published ones are only upper bounds, and one is disputed. On the old cases, which are no test of the changes, it grew the metal in 19 of the 24 that did (RPBE in 4, and rev-vdW-DF2 in 2 if every adsorbate crowds every other), and wrongly in 3 of the 11 that didn't. It was off by 78 K (16%; +58 K) in 18 lowest reported temperatures of growth, against 47 K for guessing, and by 267 K (50%; +255 K) in 8 of decomposition, or 126 K (24%; +37 K) with graphite, against 86 K. Temperatures outside 50 to 650 °C count as those ends, and without graphite 9 of the 15 precursors didn't decompose below 650 °C. Most of the processes that grew the metal burn the ligands of Ru, Rh or Ir, and none confirms the model's growth from a chloride, or of a silicide or an aluminide. The model also missed our pass mark on published processes for Co, Cu, Ni, Pt, W and four nitrides, with no silicide or aluminide among them. They were listed beforehand, but the model was then changed after runs on closely related cycles, and a few weren't calculated. In rev-vdW-DF2 it grew the metal in 13 of 15 that did (7 if every adsorbate crowds every other, and 4 in RPBE), though two of those were only a Cu precursor's own decomposition. The count stayed at 13 until more of nitrogen's steps were added, which made it 14, but that came after these results had been seen, so the gain is no test. It grew the metal in just 2 of 12 more that had been set aside as poorer tests. It grew a conducting nitride in 2 of 10 that did, and only from 450 °C. Of 28 that gave an oxide, another nitride or nothing, it wrongly grew the conductor in 11 (4 with that crowding), and nothing in 14. With O₂ or O₃ as the only co-reactant, all 12 processes of Co, Cu, Ni and W really gave oxides, but it gave the metal in 7. It was off by a mean 122 K (23% of the absolute temperature; +89 K with its sign) in 11 lowest reported temperatures of growth, most of all on the nitrides, against 79 K for guessing their median. In 11 temperatures of decomposition, many only bounds and none on Cu or Ni, it was off by 264 K (51%; +264 K), or 135 K (26%; +84 K) with graphite, against 66 K. Those figures count as 650 °C the 2 that didn't grow below that, and the 7 that didn't decompose (1 with graphite)."], "members": [{"member": "Al₃Ti(110)", "note": "No temperature can be given in RPBE. Any metal from the precursor by itself grows at this compound face's rates, though it would soon cover the face, so such growth may be false. The precursor's carbon has no sink in the model's main runs, so any that stays shuts the face, and limits the growth by assumption. A lack of deposition by the precursor alone, or a window's upper end, is therefore no sign that it's stable. In the other limit, if its carbon can also become graphite with no barrier, which may be too easy, the precursor alone first goes on depositing at 300 °C in rev-vdW-DF2. Only bare C atoms and chains become graphite, so any other fragments can jam the face, and delay that by over 100 K. Near or below the simulated amounts of C* and N*, DFT's layers rebuild the face or react, so their saturation is unsure, and a real face may go on reacting.", "rev-vdW-DF2": 598.0, "r²SCAN+rVV10": 623.0, "optB88-vdW": 598.0}, {"member": "γ-TiAl(110)", "note": "No temperature can be given in r²SCAN+rVV10 and RPBE. With shared crowding, 648 K. Any metal from the precursor by itself grows at this compound face's rates, though it would soon cover the face, so such growth may be false. The precursor's carbon has no sink in the model's main runs, so any that stays shuts the face, and limits the growth by assumption. A lack of deposition by the precursor alone, or a window's upper end, is therefore no sign that it's stable. In the other limit, if its carbon can also become graphite with no barrier, which may be too easy, the precursor alone first goes on depositing at 400 °C in rev-vdW-DF2. Only bare C atoms and chains become graphite, so any other fragments can jam the face, and delay that by over 100 K. Near or below the simulated amounts of C* and Cl*, DFT's layers rebuild the face or react, so their saturation is unsure, and a real face may go on reacting.", "rev-vdW-DF2": 873.0, "optB88-vdW": 773.0}], "agreement": {"margin": 25.0, "all methods": {"on_each_member's_sign": {"agree": 2, "disagree": 0}, "on_each_pair's_order": {"agree": 1, "disagree": 0}}, "optB88-vdW against rev-vdW-DF2": {"on_each_member's_sign": {"agree": 2, "disagree": 0}, "on_each_pair's_order": {"agree": 1, "disagree": 0}, "mean_difference": -50.0, "mean_absolute_difference_as_percent_of_the_mean_size": 6.8, "mean_absolute_difference_in_changes_between_members_as_percent_of_their_mean_size": 36.4}}}, {"quantity": "the lowest temperature at which one dose of the precursor by itself leaves a C atom a nm² in broken ligands, in K", "methods_and_checks": ["Our own mean-field simulations of thermal ALD on one face of the film, every 25 °C from 50 to 650 °C, with rate constants from plane-wave DFT: rev-vdW-DF2's structures and vibrations, and each functional's single points. Doses are 10 Pa of the precursor for 2 s and 100 Pa of each co-reactant for 10 s. optB88-vdW is close kin to rev-vdW-DF2, and RPBE has no dispersion, which can give a molecule a false barrier to landing. The model has only the film's own surface and buries free carbon only where a quantity says so, so it can miss the decomposition that ends a real window. It assumes that by-products never return, so that an uphill cycle can run, that a dose of Si or B limits itself, and that just one layer of a compound film can react in a cycle, and mixes freely. It also assumes that H and a co-reactant's own species don't crowd the precursor's, though in DFT's layers they do. Many windows rest on that, so a note gives rev-vdW-DF2's value with shared crowding where it differs. Each cycle has its own list of steps, whose choice can change a carbon-bearing precursor's growth hundreds of times, and decide whether there is any. A full layer can jam, since a step's products need their whole size in it, which can give a false lack of growth. Growth can be very sensitive to those sizes: making one residue 7% smaller cut one cycle's a hundredfold, and giving fragments that differ only in H their own sizes, in place of one, moved some onsets by over 200 K, in several functionals alike. Growth counts as the film's where it's near its composition, the precursor doesn't go on depositing with its residues, and no one foreign solid stays favoured, with over one atom a nm² of its foreign elements on the face, through all the doses (in unlimited growth, the precursor's) of the last cycle, or of most of the last ones where they swing. One usually is after some dose, so a real film may be impure. Growth doesn't count as self-limited where a longer dose of the precursor, or of a co-reactant with Al or Zn, was found to raise the deposit steeply, to several layers. All four functionals put every checked deposition from a halide, a carbonyl or RuO4 too far uphill, by about half of its enthalpy's mean size, so a lack of growth, or etching, may be false even where they agree. This model missed our pass mark against published processes (70% of each outcome right, and temperatures within 50 K, better than guessing their median and 75% in order). So did an earlier version, whose cases guided its changes. It ran at its own doses, on flat faces, and is fitted to no case, but wasn't built blind to any. Growth counted, self-limited or not, at any temperature that the paper tried, unless one foreign solid stayed favoured. The figures are rev-vdW-DF2's. Its new cases are too few for a pass. Of 6 processes that grew the metal, it grew it in 3, but all of those are just old cases with one more dose. In 6 that grew an oxide or a nitride, it grew no metal, but nothing else either. For 7 precursors, its temperatures of decomposition were a mean 219 K from the published ones (42% of the absolute temperature; +162 K with its sign), or 120 K (23%; +40 K) if their carbon can become graphite, against 85 K for guessing their median. Many of the published ones are only upper bounds, and one is disputed. On the old cases, which are no test of the changes, it grew the metal in 19 of the 24 that did (RPBE in 4, and rev-vdW-DF2 in 2 if every adsorbate crowds every other), and wrongly in 3 of the 11 that didn't. It was off by 78 K (16%; +58 K) in 18 lowest reported temperatures of growth, against 47 K for guessing, and by 267 K (50%; +255 K) in 8 of decomposition, or 126 K (24%; +37 K) with graphite, against 86 K. Temperatures outside 50 to 650 °C count as those ends, and without graphite 9 of the 15 precursors didn't decompose below 650 °C. Most of the processes that grew the metal burn the ligands of Ru, Rh or Ir, and none confirms the model's growth from a chloride, or of a silicide or an aluminide. The model also missed our pass mark on published processes for Co, Cu, Ni, Pt, W and four nitrides, with no silicide or aluminide among them. They were listed beforehand, but the model was then changed after runs on closely related cycles, and a few weren't calculated. In rev-vdW-DF2 it grew the metal in 13 of 15 that did (7 if every adsorbate crowds every other, and 4 in RPBE), though two of those were only a Cu precursor's own decomposition. The count stayed at 13 until more of nitrogen's steps were added, which made it 14, but that came after these results had been seen, so the gain is no test. It grew the metal in just 2 of 12 more that had been set aside as poorer tests. It grew a conducting nitride in 2 of 10 that did, and only from 450 °C. Of 28 that gave an oxide, another nitride or nothing, it wrongly grew the conductor in 11 (4 with that crowding), and nothing in 14. With O₂ or O₃ as the only co-reactant, all 12 processes of Co, Cu, Ni and W really gave oxides, but it gave the metal in 7. It was off by a mean 122 K (23% of the absolute temperature; +89 K with its sign) in 11 lowest reported temperatures of growth, most of all on the nitrides, against 79 K for guessing their median. In 11 temperatures of decomposition, many only bounds and none on Cu or Ni, it was off by 264 K (51%; +264 K), or 135 K (26%; +84 K) with graphite, against 66 K. Those figures count as 650 °C the 2 that didn't grow below that, and the 7 that didn't decompose (1 with graphite)."], "members": [{"member": "Al₃Ti(110)", "note": "None up to 923 K in RPBE. Perhaps lower in rev-vdW-DF2, r²SCAN+rVV10 and optB88-vdW. With shared crowding, 398 K. Any metal from the precursor by itself grows at this compound face's rates, though it would soon cover the face, so such growth may be false. The precursor's carbon has no sink in the model's main runs, so any that stays shuts the face, and limits the growth by assumption. A lack of deposition by the precursor alone, or a window's upper end, is therefore no sign that it's stable. In the other limit, if its carbon can also become graphite with no barrier, which may be too easy, the precursor alone first goes on depositing at 300 °C in rev-vdW-DF2. Only bare C atoms and chains become graphite, so any other fragments can jam the face, and delay that by over 100 K. Near or below the simulated amounts of C* and N*, DFT's layers rebuild the face or react, so their saturation is unsure, and a real face may go on reacting.", "rev-vdW-DF2": 323.0, "r²SCAN+rVV10": 323.0, "optB88-vdW": 323.0}, {"member": "γ-TiAl(110)", "note": "None up to 923 K in RPBE. Perhaps lower in rev-vdW-DF2, r²SCAN+rVV10 and optB88-vdW. Any metal from the precursor by itself grows at this compound face's rates, though it would soon cover the face, so such growth may be false. The precursor's carbon has no sink in the model's main runs, so any that stays shuts the face, and limits the growth by assumption. A lack of deposition by the precursor alone, or a window's upper end, is therefore no sign that it's stable. In the other limit, if its carbon can also become graphite with no barrier, which may be too easy, the precursor alone first goes on depositing at 400 °C in rev-vdW-DF2. Only bare C atoms and chains become graphite, so any other fragments can jam the face, and delay that by over 100 K. Near or below the simulated amounts of C* and Cl*, DFT's layers rebuild the face or react, so their saturation is unsure, and a real face may go on reacting.", "rev-vdW-DF2": 323.0, "r²SCAN+rVV10": 323.0, "optB88-vdW": 323.0}], "agreement": {"margin": 25.0, "all methods": {"on_each_member's_sign": {"agree": 2, "disagree": 0}, "on_each_pair's_order": {"agree": 0, "disagree": 0, "too_close_to_tell": 1}}, "r²SCAN+rVV10 against rev-vdW-DF2": {"on_each_member's_sign": {"agree": 2, "disagree": 0}, "on_each_pair's_order": {"agree": 0, "disagree": 0, "too_close_to_tell": 1}, "mean_difference": 0.0, "mean_absolute_difference_as_percent_of_the_mean_size": 0.0, "mean_absolute_difference_in_changes_between_members_as_percent_of_their_mean_size": null}, "optB88-vdW against rev-vdW-DF2": {"on_each_member's_sign": {"agree": 2, "disagree": 0}, "on_each_pair's_order": {"agree": 0, "disagree": 0, "too_close_to_tell": 1}, "mean_difference": 0.0, "mean_absolute_difference_as_percent_of_the_mean_size": 0.0, "mean_absolute_difference_in_changes_between_members_as_percent_of_their_mean_size": null}}}, {"quantity": "the lowest temperature at which the precursor by itself goes on depositing if its carbon can also become graphite with no barrier, in K", "methods_and_checks": ["Our own mean-field simulations of thermal ALD on one face of the film, every 25 °C from 50 to 650 °C, with rate constants from plane-wave DFT: rev-vdW-DF2's structures and vibrations, and each functional's single points. Doses are 10 Pa of the precursor for 2 s and 100 Pa of each co-reactant for 10 s. optB88-vdW is close kin to rev-vdW-DF2, and RPBE has no dispersion, which can give a molecule a false barrier to landing. The model has only the film's own surface and buries free carbon only where a quantity says so, so it can miss the decomposition that ends a real window. It assumes that by-products never return, so that an uphill cycle can run, that a dose of Si or B limits itself, and that just one layer of a compound film can react in a cycle, and mixes freely. It also assumes that H and a co-reactant's own species don't crowd the precursor's, though in DFT's layers they do. Many windows rest on that, so a note gives rev-vdW-DF2's value with shared crowding where it differs. Each cycle has its own list of steps, whose choice can change a carbon-bearing precursor's growth hundreds of times, and decide whether there is any. A full layer can jam, since a step's products need their whole size in it, which can give a false lack of growth. Growth can be very sensitive to those sizes: making one residue 7% smaller cut one cycle's a hundredfold, and giving fragments that differ only in H their own sizes, in place of one, moved some onsets by over 200 K, in several functionals alike. Growth counts as the film's where it's near its composition, the precursor doesn't go on depositing with its residues, and no one foreign solid stays favoured, with over one atom a nm² of its foreign elements on the face, through all the doses (in unlimited growth, the precursor's) of the last cycle, or of most of the last ones where they swing. One usually is after some dose, so a real film may be impure. Growth doesn't count as self-limited where a longer dose of the precursor, or of a co-reactant with Al or Zn, was found to raise the deposit steeply, to several layers. All four functionals put every checked deposition from a halide, a carbonyl or RuO4 too far uphill, by about half of its enthalpy's mean size, so a lack of growth, or etching, may be false even where they agree. This model missed our pass mark against published processes (70% of each outcome right, and temperatures within 50 K, better than guessing their median and 75% in order). So did an earlier version, whose cases guided its changes. It ran at its own doses, on flat faces, and is fitted to no case, but wasn't built blind to any. Growth counted, self-limited or not, at any temperature that the paper tried, unless one foreign solid stayed favoured. The figures are rev-vdW-DF2's. Its new cases are too few for a pass. Of 6 processes that grew the metal, it grew it in 3, but all of those are just old cases with one more dose. In 6 that grew an oxide or a nitride, it grew no metal, but nothing else either. For 7 precursors, its temperatures of decomposition were a mean 219 K from the published ones (42% of the absolute temperature; +162 K with its sign), or 120 K (23%; +40 K) if their carbon can become graphite, against 85 K for guessing their median. Many of the published ones are only upper bounds, and one is disputed. On the old cases, which are no test of the changes, it grew the metal in 19 of the 24 that did (RPBE in 4, and rev-vdW-DF2 in 2 if every adsorbate crowds every other), and wrongly in 3 of the 11 that didn't. It was off by 78 K (16%; +58 K) in 18 lowest reported temperatures of growth, against 47 K for guessing, and by 267 K (50%; +255 K) in 8 of decomposition, or 126 K (24%; +37 K) with graphite, against 86 K. Temperatures outside 50 to 650 °C count as those ends, and without graphite 9 of the 15 precursors didn't decompose below 650 °C. Most of the processes that grew the metal burn the ligands of Ru, Rh or Ir, and none confirms the model's growth from a chloride, or of a silicide or an aluminide. The model also missed our pass mark on published processes for Co, Cu, Ni, Pt, W and four nitrides, with no silicide or aluminide among them. They were listed beforehand, but the model was then changed after runs on closely related cycles, and a few weren't calculated. In rev-vdW-DF2 it grew the metal in 13 of 15 that did (7 if every adsorbate crowds every other, and 4 in RPBE), though two of those were only a Cu precursor's own decomposition. The count stayed at 13 until more of nitrogen's steps were added, which made it 14, but that came after these results had been seen, so the gain is no test. It grew the metal in just 2 of 12 more that had been set aside as poorer tests. It grew a conducting nitride in 2 of 10 that did, and only from 450 °C. Of 28 that gave an oxide, another nitride or nothing, it wrongly grew the conductor in 11 (4 with that crowding), and nothing in 14. With O₂ or O₃ as the only co-reactant, all 12 processes of Co, Cu, Ni and W really gave oxides, but it gave the metal in 7. It was off by a mean 122 K (23% of the absolute temperature; +89 K with its sign) in 11 lowest reported temperatures of growth, most of all on the nitrides, against 79 K for guessing their median. In 11 temperatures of decomposition, many only bounds and none on Cu or Ni, it was off by 264 K (51%; +264 K), or 135 K (26%; +84 K) with graphite, against 66 K. Those figures count as 650 °C the 2 that didn't grow below that, and the 7 that didn't decompose (1 with graphite)."], "members": [{"member": "Al₃Ti(110)", "note": "No temperature can be given in RPBE. Any metal from the precursor by itself grows at this compound face's rates, though it would soon cover the face, so such growth may be false. The precursor's carbon has no sink in the model's main runs, so any that stays shuts the face, and limits the growth by assumption. A lack of deposition by the precursor alone, or a window's upper end, is therefore no sign that it's stable. In the other limit, if its carbon can also become graphite with no barrier, which may be too easy, the precursor alone first goes on depositing at 300 °C in rev-vdW-DF2. Only bare C atoms and chains become graphite, so any other fragments can jam the face, and delay that by over 100 K. Near or below the simulated amounts of C* and N*, DFT's layers rebuild the face or react, so their saturation is unsure, and a real face may go on reacting.", "rev-vdW-DF2": 573.0, "r²SCAN+rVV10": 598.0, "optB88-vdW": 573.0}, {"member": "γ-TiAl(110)", "note": "No temperature can be given in RPBE. With shared crowding, 623 K. Any metal from the precursor by itself grows at this compound face's rates, though it would soon cover the face, so such growth may be false. The precursor's carbon has no sink in the model's main runs, so any that stays shuts the face, and limits the growth by assumption. A lack of deposition by the precursor alone, or a window's upper end, is therefore no sign that it's stable. In the other limit, if its carbon can also become graphite with no barrier, which may be too easy, the precursor alone first goes on depositing at 400 °C in rev-vdW-DF2. Only bare C atoms and chains become graphite, so any other fragments can jam the face, and delay that by over 100 K. Near or below the simulated amounts of C* and Cl*, DFT's layers rebuild the face or react, so their saturation is unsure, and a real face may go on reacting.", "rev-vdW-DF2": 673.0, "r²SCAN+rVV10": 798.0, "optB88-vdW": 648.0}], "agreement": {"margin": 25.0, "all methods": {"on_each_member's_sign": {"agree": 2, "disagree": 0}, "on_each_pair's_order": {"agree": 1, "disagree": 0}}, "r²SCAN+rVV10 against rev-vdW-DF2": {"on_each_member's_sign": {"agree": 2, "disagree": 0}, "on_each_pair's_order": {"agree": 1, "disagree": 0}, "mean_difference": 75.0, "mean_absolute_difference_as_percent_of_the_mean_size": 12.0, "mean_absolute_difference_in_changes_between_members_as_percent_of_their_mean_size": 100.0}, "optB88-vdW against rev-vdW-DF2": {"on_each_member's_sign": {"agree": 2, "disagree": 0}, "on_each_pair's_order": {"agree": 1, "disagree": 0}, "mean_difference": -12.5, "mean_absolute_difference_as_percent_of_the_mean_size": 2.0, "mean_absolute_difference_in_changes_between_members_as_percent_of_their_mean_size": 25.0}}}, {"quantity": "the width of the film's window of self-limited growth up to 400 °C, in K (25 for each temperature in it)", "methods_and_checks": ["Our own mean-field simulations of thermal ALD on one face of the film, every 25 °C from 50 to 650 °C, with rate constants from plane-wave DFT: rev-vdW-DF2's structures and vibrations, and each functional's single points. Doses are 10 Pa of the precursor for 2 s and 100 Pa of each co-reactant for 10 s. optB88-vdW is close kin to rev-vdW-DF2, and RPBE has no dispersion, which can give a molecule a false barrier to landing. The model has only the film's own surface and buries free carbon only where a quantity says so, so it can miss the decomposition that ends a real window. It assumes that by-products never return, so that an uphill cycle can run, that a dose of Si or B limits itself, and that just one layer of a compound film can react in a cycle, and mixes freely. It also assumes that H and a co-reactant's own species don't crowd the precursor's, though in DFT's layers they do. Many windows rest on that, so a note gives rev-vdW-DF2's value with shared crowding where it differs. Each cycle has its own list of steps, whose choice can change a carbon-bearing precursor's growth hundreds of times, and decide whether there is any. A full layer can jam, since a step's products need their whole size in it, which can give a false lack of growth. Growth can be very sensitive to those sizes: making one residue 7% smaller cut one cycle's a hundredfold, and giving fragments that differ only in H their own sizes, in place of one, moved some onsets by over 200 K, in several functionals alike. Growth counts as the film's where it's near its composition, the precursor doesn't go on depositing with its residues, and no one foreign solid stays favoured, with over one atom a nm² of its foreign elements on the face, through all the doses (in unlimited growth, the precursor's) of the last cycle, or of most of the last ones where they swing. One usually is after some dose, so a real film may be impure. Growth doesn't count as self-limited where a longer dose of the precursor, or of a co-reactant with Al or Zn, was found to raise the deposit steeply, to several layers. All four functionals put every checked deposition from a halide, a carbonyl or RuO4 too far uphill, by about half of its enthalpy's mean size, so a lack of growth, or etching, may be false even where they agree. This model missed our pass mark against published processes (70% of each outcome right, and temperatures within 50 K, better than guessing their median and 75% in order). So did an earlier version, whose cases guided its changes. It ran at its own doses, on flat faces, and is fitted to no case, but wasn't built blind to any. Growth counted, self-limited or not, at any temperature that the paper tried, unless one foreign solid stayed favoured. The figures are rev-vdW-DF2's. Its new cases are too few for a pass. Of 6 processes that grew the metal, it grew it in 3, but all of those are just old cases with one more dose. In 6 that grew an oxide or a nitride, it grew no metal, but nothing else either. For 7 precursors, its temperatures of decomposition were a mean 219 K from the published ones (42% of the absolute temperature; +162 K with its sign), or 120 K (23%; +40 K) if their carbon can become graphite, against 85 K for guessing their median. Many of the published ones are only upper bounds, and one is disputed. On the old cases, which are no test of the changes, it grew the metal in 19 of the 24 that did (RPBE in 4, and rev-vdW-DF2 in 2 if every adsorbate crowds every other), and wrongly in 3 of the 11 that didn't. It was off by 78 K (16%; +58 K) in 18 lowest reported temperatures of growth, against 47 K for guessing, and by 267 K (50%; +255 K) in 8 of decomposition, or 126 K (24%; +37 K) with graphite, against 86 K. Temperatures outside 50 to 650 °C count as those ends, and without graphite 9 of the 15 precursors didn't decompose below 650 °C. Most of the processes that grew the metal burn the ligands of Ru, Rh or Ir, and none confirms the model's growth from a chloride, or of a silicide or an aluminide. The model also missed our pass mark on published processes for Co, Cu, Ni, Pt, W and four nitrides, with no silicide or aluminide among them. They were listed beforehand, but the model was then changed after runs on closely related cycles, and a few weren't calculated. In rev-vdW-DF2 it grew the metal in 13 of 15 that did (7 if every adsorbate crowds every other, and 4 in RPBE), though two of those were only a Cu precursor's own decomposition. The count stayed at 13 until more of nitrogen's steps were added, which made it 14, but that came after these results had been seen, so the gain is no test. It grew the metal in just 2 of 12 more that had been set aside as poorer tests. It grew a conducting nitride in 2 of 10 that did, and only from 450 °C. Of 28 that gave an oxide, another nitride or nothing, it wrongly grew the conductor in 11 (4 with that crowding), and nothing in 14. With O₂ or O₃ as the only co-reactant, all 12 processes of Co, Cu, Ni and W really gave oxides, but it gave the metal in 7. It was off by a mean 122 K (23% of the absolute temperature; +89 K with its sign) in 11 lowest reported temperatures of growth, most of all on the nitrides, against 79 K for guessing their median. In 11 temperatures of decomposition, many only bounds and none on Cu or Ni, it was off by 264 K (51%; +264 K), or 135 K (26%; +84 K) with graphite, against 66 K. Those figures count as 650 °C the 2 that didn't grow below that, and the 7 that didn't decompose (1 with graphite)."], "members": [{"member": "Al₃Ti(110)", "note": "Any metal from the precursor by itself grows at this compound face's rates, though it would soon cover the face, so such growth may be false. The precursor's carbon has no sink in the model's main runs, so any that stays shuts the face, and limits the growth by assumption. A lack of deposition by the precursor alone, or a window's upper end, is therefore no sign that it's stable. In the other limit, if its carbon can also become graphite with no barrier, which may be too easy, the precursor alone first goes on depositing at 300 °C in rev-vdW-DF2. Only bare C atoms and chains become graphite, so any other fragments can jam the face, and delay that by over 100 K. At 225 °C in optB88-vdW the cycles don't settle, but swing, and their mean is given. Such swings need the model's uniform layer, and may not be real. In rev-vdW-DF2 at 350 to 400 °C a dose converts or removes nearly all of the main solid in the one layer within reach, so with a deeper reach it might go on. Near or below the simulated amounts of C* and N*, DFT's layers rebuild the face or react, so their saturation is unsure, and a real face may go on reacting.", "rev-vdW-DF2": 0.0, "r²SCAN+rVV10": 0.0, "optB88-vdW": 0.0, "RPBE": 0.0}, {"member": "γ-TiAl(110)", "note": "Any metal from the precursor by itself grows at this compound face's rates, though it would soon cover the face, so such growth may be false. The precursor's carbon has no sink in the model's main runs, so any that stays shuts the face, and limits the growth by assumption. A lack of deposition by the precursor alone, or a window's upper end, is therefore no sign that it's stable. In the other limit, if its carbon can also become graphite with no barrier, which may be too easy, the precursor alone first goes on depositing at 400 °C in rev-vdW-DF2. Only bare C atoms and chains become graphite, so any other fragments can jam the face, and delay that by over 100 K. In rev-vdW-DF2 at 375 to 400 °C a dose converts or removes nearly all of the main solid in the one layer within reach, so with a deeper reach it might go on. Near or below the simulated amounts of C* and Cl*, DFT's layers rebuild the face or react, so their saturation is unsure, and a real face may go on reacting.", "rev-vdW-DF2": 0.0, "r²SCAN+rVV10": 0.0, "optB88-vdW": 0.0, "RPBE": 0.0}], "agreement": {"margin": 25.0, "all methods but RPBE": {"on_each_member's_sign": {"agree": 0, "disagree": 0, "too_close_to_tell": 2}, "on_each_pair's_order": {"agree": 0, "disagree": 0, "too_close_to_tell": 1}}, "all methods": {"on_each_member's_sign": {"agree": 0, "disagree": 0, "too_close_to_tell": 2}, "on_each_pair's_order": {"agree": 0, "disagree": 0, "too_close_to_tell": 1}}, "r²SCAN+rVV10 against rev-vdW-DF2": {"on_each_member's_sign": {"agree": 0, "disagree": 0, "too_close_to_tell": 2}, "on_each_pair's_order": {"agree": 0, "disagree": 0, "too_close_to_tell": 1}, "mean_difference": 0.0, "mean_absolute_difference_as_percent_of_the_mean_size": null, "mean_absolute_difference_in_changes_between_members_as_percent_of_their_mean_size": null}, "optB88-vdW against rev-vdW-DF2": {"on_each_member's_sign": {"agree": 0, "disagree": 0, "too_close_to_tell": 2}, "on_each_pair's_order": {"agree": 0, "disagree": 0, "too_close_to_tell": 1}, "mean_difference": 0.0, "mean_absolute_difference_as_percent_of_the_mean_size": null, "mean_absolute_difference_in_changes_between_members_as_percent_of_their_mean_size": null}, "RPBE against rev-vdW-DF2": {"on_each_member's_sign": {"agree": 0, "disagree": 0, "too_close_to_tell": 2}, "on_each_pair's_order": {"agree": 0, "disagree": 0, "too_close_to_tell": 1}, "mean_difference": 0.0, "mean_absolute_difference_as_percent_of_the_mean_size": null, "mean_absolute_difference_in_changes_between_members_as_percent_of_their_mean_size": null}}}]}